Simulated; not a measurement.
{"series": "Thermal ALD on NiSi₂(111) with Si3H8", "what_changes": "the metal's precursor", "about": "These values are gathered from the members' own records, and the series may have further members that aren't given here. A pair of members is compared in the methods that have both. The methods disagree on it if two put it in opposite orders, each by more than any stated margin, and it's otherwise too close to tell if one is within that margin. Signs are counted likewise. A percentage is null where the mean size is within the margin. Agreement between methods doesn't show that they're right.", "quantities": [{"quantity": "the lowest temperature at which the film grows, limited or not, in K", "methods_and_checks": ["Our own mean-field simulations of thermal ALD on one face of the film, every 25 °C from 50 to 650 °C, with rate constants from plane-wave DFT: rev-vdW-DF2's structures and vibrations, and each functional's single points. Doses are 10 Pa of the precursor for 2 s and 100 Pa of each co-reactant for 10 s. optB88-vdW is close kin to rev-vdW-DF2, and RPBE has no dispersion, which can give a molecule a false barrier to landing. The model has only the film's own surface and buries free carbon only where a quantity says so, so it can miss the decomposition that ends a real window. It assumes that by-products never return, so that an uphill cycle can run, that a dose of Si or B limits itself, and that just one layer of a compound film can react in a cycle, and mixes freely. It also assumes that H and a co-reactant's own species don't crowd the precursor's, though in DFT's layers they do. Many windows rest on that, so a note gives rev-vdW-DF2's value with shared crowding where it differs. Each cycle has its own list of steps, whose choice can change a carbon-bearing precursor's growth hundreds of times, and decide whether there is any. A full layer can jam, since a step's products need their whole size in it, which can give a false lack of growth. Growth counts as the film's where it's near its composition, the precursor doesn't go on depositing with its residues, and no one foreign solid stays favoured, with over one atom a nm² of its foreign elements on the face, through all the doses (in unlimited growth, the precursor's) of the last cycle, or of most of the last ones where they swing. One usually is after some dose, so a real film may be impure. Growth doesn't count as self-limited where a longer dose of the precursor, or of a co-reactant with Al or Zn, was found to raise the deposit steeply, to several layers. All four functionals put every checked deposition from a halide, a carbonyl or RuO4 too far uphill, by about half of its enthalpy's mean size, so a lack of growth, or etching, may be false even where they agree. This model missed our pass mark against published processes (70% of each outcome right, and temperatures within 50 K, better than guessing their median and 75% in order). So did an earlier version, whose cases guided its changes. It ran at its own doses, on flat faces, and is fitted to no case, but wasn't built blind to any. Growth counted, self-limited or not, at any temperature that the paper tried, unless one foreign solid stayed favoured. The figures are rev-vdW-DF2's. Its new cases are too few for a pass. Of 6 processes that grew the metal, it grew it in 3, but all of those are just old cases with one more dose. In 6 that grew an oxide or a nitride, it grew no metal, but nothing else either. For 7 precursors, its temperatures of decomposition were a mean 219 K from the published ones (42% of the absolute temperature; +162 K with its sign), or 120 K (23%; +40 K) if their carbon can become graphite, against 85 K for guessing their median. Many of the published ones are only upper bounds, and one is disputed. On the old cases, which are no test of the changes, it grew the metal in 19 of the 24 that did (RPBE in 4, and rev-vdW-DF2 in 2 if every adsorbate crowds every other), and wrongly in 3 of the 11 that didn't. It was off by 78 K (16%; +58 K) in 18 lowest reported temperatures of growth, against 47 K for guessing, and by 267 K (50%; +255 K) in 8 of decomposition, or 126 K (24%; +37 K) with graphite, against 86 K. Temperatures outside 50 to 650 °C count as those ends, and without graphite 9 of the 15 precursors didn't decompose below 650 °C. Most of the processes that grew the metal burn the ligands of Ru, Rh or Ir, and none confirms the model's growth from a chloride, or of a silicide or an aluminide. The model also missed our pass mark on published processes for Co, Cu, Ni, Pt, W and four nitrides, with no silicide or aluminide among them. They were listed beforehand, but the model was then changed after runs on closely related cycles, and a few weren't calculated. In rev-vdW-DF2 it grew the metal in 13 of 15 that did (7 if every adsorbate crowds every other, and 4 in RPBE), though two of those were only a Cu precursor's own decomposition. The count stayed at 13 until more of nitrogen's steps were added, which made it 14, but that came after these results had been seen, so the gain is no test. It grew the metal in just 2 of 12 more that had been set aside as poorer tests. It grew a conducting nitride in 2 of 10 that did, and only from 450 °C. Of 28 that gave an oxide, another nitride or nothing, it wrongly grew the conductor in 11 (4 with that crowding), and nothing in 14. With O₂ or O₃ as the only co-reactant, all 12 processes of Co, Cu, Ni and W really gave oxides, but it gave the metal in 7. It was off by a mean 122 K (23% of the absolute temperature; +89 K with its sign) in 11 lowest reported temperatures of growth, most of all on the nitrides, against 79 K for guessing their median. In 11 temperatures of decomposition, many only bounds and none on Cu or Ni, it was off by 264 K (51%; +264 K), or 135 K (26%; +84 K) with graphite, against 66 K. Those figures count as 650 °C the 2 that didn't grow below that, and the 7 that didn't decompose (1 with graphite)."], "members": [{"member": "Ni(CH2CHCH2)2", "note": "None up to 923 K in RPBE. Any metal from the precursor by itself grows at this compound face's rates, though it would soon cover the face, so such growth may be false. The precursor's carbon has no sink in the model's main runs, so any that stays shuts the face, and limits the growth by assumption. A lack of deposition by the precursor alone, or a window's upper end, is therefore no sign that it's stable. Only bare C atoms and chains become graphite, so any other fragments can jam the face, and delay that by over 100 K. A functional was run so long at one temperature at most, so growth may start late at others too. Such swings need the model's uniform layer, and may not be real. In rev-vdW-DF2 at 100 to 350 °C a dose converts or removes nearly all of the main solid in the one layer within reach, so with a deeper reach it might go on. Near or below the simulated amounts of Ni* and CH2CHCH2*, DFT's layers rebuild the face or react, so their saturation is unsure, and a real face may go on reacting.", "rev-vdW-DF2": 398.0, "optB88-vdW": 423.0}, {"member": "Ni(CH2CHCH2)Cp", "note": "None up to 923 K in RPBE. With shared crowding, 923 K. At 275 °C rev-vdW-DF2 favours solid C after Ni(CH2CHCH2)Cp, by 1.13 eV an atom. The model keeps such atoms on top, for another dose to remove, so a real film may be less pure, or that solid. Any metal from the precursor by itself grows at this compound face's rates, though it would soon cover the face, so such growth may be false. The precursor's carbon has no sink in the model's main runs, so any that stays shuts the face, and limits the growth by assumption. A lack of deposition by the precursor alone, or a window's upper end, is therefore no sign that it's stable. In the other limit, if its carbon can also become graphite with no barrier, which may be too easy, the precursor alone first goes on depositing at 550 °C in rev-vdW-DF2. Only bare C atoms and chains become graphite, so any other fragments can jam the face, and delay that by over 100 K. In rev-vdW-DF2 at 50 to 125 °C a dose converts or removes nearly all of the main solid in the one layer within reach, so with a deeper reach it might go on.", "rev-vdW-DF2": 398.0, "optB88-vdW": 423.0}, {"member": "Ni(CO)4", "note": "None up to 923 K in RPBE. With shared crowding, none. How much of it would form wasn't calculated. Any metal from the precursor by itself grows at this compound face's rates, though it would soon cover the face, so such growth may be false. That run has only the shared steps, and may crowd the precursor's own O, N or Si differently, so either result may be false. The precursor's carbon has no sink in the model's main runs, so any that stays shuts the face, and limits the growth by assumption. A lack of deposition by the precursor alone, or a window's upper end, is therefore no sign that it's stable. In the other limit, if its carbon can also become graphite with no barrier, which may be too easy, the precursor alone first goes on depositing at 275 °C in rev-vdW-DF2. Only bare C atoms and chains become graphite, so any other fragments can jam the face, and delay that by over 100 K.", "rev-vdW-DF2": 473.0, "optB88-vdW": 448.0}, {"member": "Ni(EtCp)2", "note": "None up to 923 K in RPBE. Any metal from the precursor by itself grows at this compound face's rates, though it would soon cover the face, so such growth may be false. The precursor's carbon has no sink in the model's main runs, so any that stays shuts the face, and limits the growth by assumption. A lack of deposition by the precursor alone, or a window's upper end, is therefore no sign that it's stable. Only bare C atoms and chains become graphite, so any other fragments can jam the face, and delay that by over 100 K. Growth counts as self-limited at 500 to 525 °C in r²SCAN+rVV10, though it's unlimited at a lower temperature. Only thresholds tell the two apart, so it may still rise in step with the dose. A functional was run so long at one temperature at most, so growth may start late at others too. Near or below the simulated amounts of Ni*, DFT's layers rebuild the face or react, so their saturation is unsure, and a real face may go on reacting.", "rev-vdW-DF2": 348.0, "optB88-vdW": 398.0}, {"member": "Ni(Me-amd)2", "note": "None up to 923 K in optB88-vdW and RPBE. The cycles already deposit from 398 K in optB88-vdW (solid Si3N4), and only the favouring of that solid keeps this from counting. How much of it would form wasn't calculated. Any metal from the precursor by itself grows at this compound face's rates, though it would soon cover the face, so such growth may be false. As the precursor lands, a ligand already lets go of much of its hold on the metal, so its binding includes that, and its first barriers aren't those of the whole molecule. Whether a search finds such a form is partly chance, and can make similar precursors' binding differ by over 2 eV. The precursor's carbon has no sink in the model's main runs, so any that stays shuts the face, and limits the growth by assumption. A lack of deposition by the precursor alone, or a window's upper end, is therefore no sign that it's stable. In the other limit, if its carbon can also become graphite with no barrier, which may be too easy, the precursor alone first goes on depositing at 325 °C in rev-vdW-DF2. Only bare C atoms and chains become graphite, so any other fragments can jam the face, and delay that by over 100 K. In rev-vdW-DF2 at 275 to 400 °C a dose converts or removes nearly all of the main solid in the one layer within reach, so with a deeper reach it might go on. Near or below the simulated amounts of Ni*, DFT's layers rebuild the face or react, so their saturation is unsure, and a real face may go on reacting.", "rev-vdW-DF2": 423.0}, {"member": "Ni(PF3)4", "note": "None up to 923 K in rev-vdW-DF2, r²SCAN+rVV10, optB88-vdW and RPBE."}, {"member": "Ni(acac)2", "note": "None up to 923 K in rev-vdW-DF2, r²SCAN+rVV10, optB88-vdW and RPBE. The precursor's carbon has no sink in the model's main runs, so any that stays shuts the face, and limits the growth by assumption. A lack of deposition by the precursor alone, or a window's upper end, is therefore no sign that it's stable. In the other limit, if its carbon can also become graphite with no barrier, which may be too easy, the precursor alone still stops up to 650 °C in rev-vdW-DF2. Other residues, or fragments that don't reach bare C, can still shut the face, so that is no sign of stability either. Near or below the simulated amounts of O*, DFT's layers rebuild the face or react, so their saturation is unsure, and a real face may go on reacting."}, {"member": "Ni(dmap)2", "note": "None up to 923 K in rev-vdW-DF2, r²SCAN+rVV10, optB88-vdW and RPBE. The cycles already deposit from 873 K in rev-vdW-DF2 (solid SiO2), 923 K in r²SCAN+rVV10 (solid SiO2) and 848 K in optB88-vdW (solid SiO2), and only the favouring of that solid keeps this from counting. How much of it would form wasn't calculated. Any metal from the precursor by itself grows at this compound face's rates, though it would soon cover the face, so such growth may be false. The precursor's carbon has no sink in the model's main runs, so any that stays shuts the face, and limits the growth by assumption. A lack of deposition by the precursor alone, or a window's upper end, is therefore no sign that it's stable. In the other limit, if its carbon can also become graphite with no barrier, which may be too easy, the precursor alone still stops up to 650 °C in rev-vdW-DF2. Other residues, or fragments that don't reach bare C, can still shut the face, so that is no sign of stability either. Near or below the simulated amounts of O*, DFT's layers rebuild the face or react, so their saturation is unsure, and a real face may go on reacting."}, {"member": "Ni(iPr-amd)2", "note": "None up to 923 K in rev-vdW-DF2, r²SCAN+rVV10, optB88-vdW and RPBE. How much of it would form wasn't calculated. Any metal from the precursor by itself grows at this compound face's rates, though it would soon cover the face, so such growth may be false. As the precursor lands, a ligand already lets go of much of its hold on the metal, so its binding includes that, and its first barriers aren't those of the whole molecule. Whether a search finds such a form is partly chance, and can make similar precursors' binding differ by over 2 eV. The precursor's carbon has no sink in the model's main runs, so any that stays shuts the face, and limits the growth by assumption. A lack of deposition by the precursor alone, or a window's upper end, is therefore no sign that it's stable. Only bare C atoms and chains become graphite, so any other fragments can jam the face, and delay that by over 100 K."}, {"member": "Ni(iPr-dad)2", "note": "None up to 923 K in r²SCAN+rVV10, optB88-vdW and RPBE. With shared crowding, none. How much of it would form wasn't calculated. Any metal from the precursor by itself grows at this compound face's rates, though it would soon cover the face, so such growth may be false. The precursor's carbon has no sink in the model's main runs, so any that stays shuts the face, and limits the growth by assumption. A lack of deposition by the precursor alone, or a window's upper end, is therefore no sign that it's stable. In the other limit, if its carbon can also become graphite with no barrier, which may be too easy, the precursor alone first goes on depositing at 400 °C in rev-vdW-DF2. Only bare C atoms and chains become graphite, so any other fragments can jam the face, and delay that by over 100 K.", "rev-vdW-DF2": 898.0}, {"member": "Ni(tmeda)Cl2", "note": "None up to 923 K in RPBE. With shared crowding, 698 K. Any metal from the precursor by itself grows at this compound face's rates, though it would soon cover the face, so such growth may be false. The precursor's carbon has no sink in the model's main runs, so any that stays shuts the face, and limits the growth by assumption. A lack of deposition by the precursor alone, or a window's upper end, is therefore no sign that it's stable. In the other limit, if its carbon can also become graphite with no barrier, which may be too easy, the precursor alone first goes on depositing at 575 °C in rev-vdW-DF2. Only bare C atoms and chains become graphite, so any other fragments can jam the face, and delay that by over 100 K. Each functional takes free Ni(tmeda)Cl2 at its own lowest spin, with 0 unpaired electrons in rev-vdW-DF2, but 2 in r²SCAN+rVV10 and 2 in RPBE. On the face they all began from rev-vdW-DF2's spin, so one that favours another may bind it too weakly, by up to several tenths of an eV. Near or below the simulated amounts of Ni* and Cl*, DFT's layers rebuild the face or react, so their saturation is unsure, and a real face may go on reacting.", "rev-vdW-DF2": 423.0, "optB88-vdW": 448.0}, {"member": "NiCl2", "note": "None up to 923 K in RPBE. With shared crowding, none. For this halide the functionals may err downhill. rev-vdW-DF2's enthalpy of NiCl2(g) → Ni(s) + Cl2(g) at 25 °C is 0.29 eV, 63% under CCSD(T)'s 0.78 (which uses the metal's measured sublimation), and optB88-vdW's is near it. So their growth, above all by the precursor alone, may be false or begin too cold. Any metal from the precursor by itself grows at this compound face's rates, though it would soon cover the face, so such growth may be false. In rev-vdW-DF2 NiCl2's dose is over 10,000 times its vapour pressure at 50 to 275 °C, so it would probably just condense there. The model doesn't let it, so any growth there may be false. Near or below the simulated amounts of Ni* and Cl*, DFT's layers rebuild the face or react, so their saturation is unsure, and a real face may go on reacting.", "rev-vdW-DF2": 398.0, "optB88-vdW": 448.0}, {"member": "NiCp(NO)", "note": "None up to 923 K in rev-vdW-DF2, r²SCAN+rVV10, optB88-vdW and RPBE. The cycles already deposit from 898 K in r²SCAN+rVV10 (solid SiC) and 923 K in optB88-vdW (solid SiO2), and only the favouring of that solid keeps this from counting. How much of it would form wasn't calculated. Any metal from the precursor by itself grows at this compound face's rates, though it would soon cover the face, so such growth may be false. The precursor's carbon has no sink in the model's main runs, so any that stays shuts the face, and limits the growth by assumption. A lack of deposition by the precursor alone, or a window's upper end, is therefore no sign that it's stable. In the other limit, if its carbon can also become graphite with no barrier, which may be too easy, the precursor alone still stops up to 650 °C in rev-vdW-DF2. Other residues, or fragments that don't reach bare C, can still shut the face, so that is no sign of stability either. At 325 °C in optB88-vdW the cycles don't settle, but swing, and their mean is given. Such swings need the model's uniform layer, and may not be real. Near or below the simulated amounts of N* and O*, DFT's layers rebuild the face or react, so their saturation is unsure, and a real face may go on reacting."}, {"member": "NiCp2", "note": "None up to 923 K in RPBE. Any metal from the precursor by itself grows at this compound face's rates, though it would soon cover the face, so such growth may be false. The precursor's carbon has no sink in the model's main runs, so any that stays shuts the face, and limits the growth by assumption. A lack of deposition by the precursor alone, or a window's upper end, is therefore no sign that it's stable. In the other limit, if its carbon can also become graphite with no barrier, which may be too easy, the precursor alone first goes on depositing at 625 °C in rev-vdW-DF2. Only bare C atoms and chains become graphite, so any other fragments can jam the face, and delay that by over 100 K. In rev-vdW-DF2 at 125 °C a dose converts or removes nearly all of the main solid in the one layer within reach, so with a deeper reach it might go on.", "rev-vdW-DF2": 398.0, "optB88-vdW": 423.0}]}, {"quantity": "the lowest temperature at which the precursor by itself goes on depositing its metal, or a carbide, nitride, oxide or phosphide of it, in K", "methods_and_checks": ["Our own mean-field simulations of thermal ALD on one face of the film, every 25 °C from 50 to 650 °C, with rate constants from plane-wave DFT: rev-vdW-DF2's structures and vibrations, and each functional's single points. Doses are 10 Pa of the precursor for 2 s and 100 Pa of each co-reactant for 10 s. optB88-vdW is close kin to rev-vdW-DF2, and RPBE has no dispersion, which can give a molecule a false barrier to landing. The model has only the film's own surface and buries free carbon only where a quantity says so, so it can miss the decomposition that ends a real window. It assumes that by-products never return, so that an uphill cycle can run, that a dose of Si or B limits itself, and that just one layer of a compound film can react in a cycle, and mixes freely. It also assumes that H and a co-reactant's own species don't crowd the precursor's, though in DFT's layers they do. Many windows rest on that, so a note gives rev-vdW-DF2's value with shared crowding where it differs. Each cycle has its own list of steps, whose choice can change a carbon-bearing precursor's growth hundreds of times, and decide whether there is any. A full layer can jam, since a step's products need their whole size in it, which can give a false lack of growth. Growth counts as the film's where it's near its composition, the precursor doesn't go on depositing with its residues, and no one foreign solid stays favoured, with over one atom a nm² of its foreign elements on the face, through all the doses (in unlimited growth, the precursor's) of the last cycle, or of most of the last ones where they swing. One usually is after some dose, so a real film may be impure. Growth doesn't count as self-limited where a longer dose of the precursor, or of a co-reactant with Al or Zn, was found to raise the deposit steeply, to several layers. All four functionals put every checked deposition from a halide, a carbonyl or RuO4 too far uphill, by about half of its enthalpy's mean size, so a lack of growth, or etching, may be false even where they agree. This model missed our pass mark against published processes (70% of each outcome right, and temperatures within 50 K, better than guessing their median and 75% in order). So did an earlier version, whose cases guided its changes. It ran at its own doses, on flat faces, and is fitted to no case, but wasn't built blind to any. Growth counted, self-limited or not, at any temperature that the paper tried, unless one foreign solid stayed favoured. The figures are rev-vdW-DF2's. Its new cases are too few for a pass. Of 6 processes that grew the metal, it grew it in 3, but all of those are just old cases with one more dose. In 6 that grew an oxide or a nitride, it grew no metal, but nothing else either. For 7 precursors, its temperatures of decomposition were a mean 219 K from the published ones (42% of the absolute temperature; +162 K with its sign), or 120 K (23%; +40 K) if their carbon can become graphite, against 85 K for guessing their median. Many of the published ones are only upper bounds, and one is disputed. On the old cases, which are no test of the changes, it grew the metal in 19 of the 24 that did (RPBE in 4, and rev-vdW-DF2 in 2 if every adsorbate crowds every other), and wrongly in 3 of the 11 that didn't. It was off by 78 K (16%; +58 K) in 18 lowest reported temperatures of growth, against 47 K for guessing, and by 267 K (50%; +255 K) in 8 of decomposition, or 126 K (24%; +37 K) with graphite, against 86 K. Temperatures outside 50 to 650 °C count as those ends, and without graphite 9 of the 15 precursors didn't decompose below 650 °C. Most of the processes that grew the metal burn the ligands of Ru, Rh or Ir, and none confirms the model's growth from a chloride, or of a silicide or an aluminide. The model also missed our pass mark on published processes for Co, Cu, Ni, Pt, W and four nitrides, with no silicide or aluminide among them. They were listed beforehand, but the model was then changed after runs on closely related cycles, and a few weren't calculated. In rev-vdW-DF2 it grew the metal in 13 of 15 that did (7 if every adsorbate crowds every other, and 4 in RPBE), though two of those were only a Cu precursor's own decomposition. The count stayed at 13 until more of nitrogen's steps were added, which made it 14, but that came after these results had been seen, so the gain is no test. It grew the metal in just 2 of 12 more that had been set aside as poorer tests. It grew a conducting nitride in 2 of 10 that did, and only from 450 °C. Of 28 that gave an oxide, another nitride or nothing, it wrongly grew the conductor in 11 (4 with that crowding), and nothing in 14. With O₂ or O₃ as the only co-reactant, all 12 processes of Co, Cu, Ni and W really gave oxides, but it gave the metal in 7. It was off by a mean 122 K (23% of the absolute temperature; +89 K with its sign) in 11 lowest reported temperatures of growth, most of all on the nitrides, against 79 K for guessing their median. In 11 temperatures of decomposition, many only bounds and none on Cu or Ni, it was off by 264 K (51%; +264 K), or 135 K (26%; +84 K) with graphite, against 66 K. Those figures count as 650 °C the 2 that didn't grow below that, and the 7 that didn't decompose (1 with graphite)."], "members": [{"member": "Ni(CH2CHCH2)2", "note": "Any metal from the precursor by itself grows at this compound face's rates, though it would soon cover the face, so such growth may be false. The precursor's carbon has no sink in the model's main runs, so any that stays shuts the face, and limits the growth by assumption. A lack of deposition by the precursor alone, or a window's upper end, is therefore no sign that it's stable. Only bare C atoms and chains become graphite, so any other fragments can jam the face, and delay that by over 100 K. Near or below the simulated amounts of Ni* and CH2CHCH2*, DFT's layers rebuild the face or react, so their saturation is unsure, and a real face may go on reacting.", "rev-vdW-DF2": 523.0, "r²SCAN+rVV10": 523.0, "optB88-vdW": 523.0, "RPBE": 498.0}, {"member": "Ni(CH2CHCH2)Cp", "note": "No temperature can be given in RPBE. With shared crowding, 823 K. Any metal from the precursor by itself grows at this compound face's rates, though it would soon cover the face, so such growth may be false. The precursor's carbon has no sink in the model's main runs, so any that stays shuts the face, and limits the growth by assumption. A lack of deposition by the precursor alone, or a window's upper end, is therefore no sign that it's stable. In the other limit, if its carbon can also become graphite with no barrier, which may be too easy, the precursor alone first goes on depositing at 550 °C in rev-vdW-DF2. Only bare C atoms and chains become graphite, so any other fragments can jam the face, and delay that by over 100 K.", "rev-vdW-DF2": 873.0, "r²SCAN+rVV10": 898.0, "optB88-vdW": 873.0}, {"member": "Ni(CO)4", "note": "No temperature can be given in RPBE. With shared crowding, none. Any metal from the precursor by itself grows at this compound face's rates, though it would soon cover the face, so such growth may be false. That run has only the shared steps, and may crowd the precursor's own O, N or Si differently, so either result may be false. The precursor's carbon has no sink in the model's main runs, so any that stays shuts the face, and limits the growth by assumption. A lack of deposition by the precursor alone, or a window's upper end, is therefore no sign that it's stable. In the other limit, if its carbon can also become graphite with no barrier, which may be too easy, the precursor alone first goes on depositing at 275 °C in rev-vdW-DF2. Only bare C atoms and chains become graphite, so any other fragments can jam the face, and delay that by over 100 K.", "optB88-vdW": 498.0}, {"member": "Ni(EtCp)2", "note": "No temperature can be given in RPBE. With shared crowding, none. Any metal from the precursor by itself grows at this compound face's rates, though it would soon cover the face, so such growth may be false. The precursor's carbon has no sink in the model's main runs, so any that stays shuts the face, and limits the growth by assumption. A lack of deposition by the precursor alone, or a window's upper end, is therefore no sign that it's stable. Only bare C atoms and chains become graphite, so any other fragments can jam the face, and delay that by over 100 K. Near or below the simulated amounts of Ni*, DFT's layers rebuild the face or react, so their saturation is unsure, and a real face may go on reacting.", "rev-vdW-DF2": 423.0, "optB88-vdW": 398.0}, {"member": "Ni(Me-amd)2", "note": "With shared crowding, 748 K. Any metal from the precursor by itself grows at this compound face's rates, though it would soon cover the face, so such growth may be false. As the precursor lands, a ligand already lets go of much of its hold on the metal, so its binding includes that, and its first barriers aren't those of the whole molecule. Whether a search finds such a form is partly chance, and can make similar precursors' binding differ by over 2 eV. The precursor's carbon has no sink in the model's main runs, so any that stays shuts the face, and limits the growth by assumption. A lack of deposition by the precursor alone, or a window's upper end, is therefore no sign that it's stable. In the other limit, if its carbon can also become graphite with no barrier, which may be too easy, the precursor alone first goes on depositing at 325 °C in rev-vdW-DF2. Only bare C atoms and chains become graphite, so any other fragments can jam the face, and delay that by over 100 K. Near or below the simulated amounts of Ni*, DFT's layers rebuild the face or react, so their saturation is unsure, and a real face may go on reacting.", "RPBE": 673.0}, {"member": "Ni(PF3)4", "note": "None up to 923 K in rev-vdW-DF2, r²SCAN+rVV10, optB88-vdW and RPBE."}, {"member": "Ni(acac)2", "note": "No temperature can be given in rev-vdW-DF2, r²SCAN+rVV10, optB88-vdW and RPBE. The precursor's carbon has no sink in the model's main runs, so any that stays shuts the face, and limits the growth by assumption. A lack of deposition by the precursor alone, or a window's upper end, is therefore no sign that it's stable. In the other limit, if its carbon can also become graphite with no barrier, which may be too easy, the precursor alone still stops up to 650 °C in rev-vdW-DF2. Other residues, or fragments that don't reach bare C, can still shut the face, so that is no sign of stability either. Near or below the simulated amounts of O*, DFT's layers rebuild the face or react, so their saturation is unsure, and a real face may go on reacting."}, {"member": "Ni(dmap)2", "note": "No temperature can be given in RPBE. With shared crowding, none. Any metal from the precursor by itself grows at this compound face's rates, though it would soon cover the face, so such growth may be false. The precursor's carbon has no sink in the model's main runs, so any that stays shuts the face, and limits the growth by assumption. A lack of deposition by the precursor alone, or a window's upper end, is therefore no sign that it's stable. In the other limit, if its carbon can also become graphite with no barrier, which may be too easy, the precursor alone still stops up to 650 °C in rev-vdW-DF2. Other residues, or fragments that don't reach bare C, can still shut the face, so that is no sign of stability either. Near or below the simulated amounts of O*, DFT's layers rebuild the face or react, so their saturation is unsure, and a real face may go on reacting.", "rev-vdW-DF2": 823.0, "r²SCAN+rVV10": 898.0, "optB88-vdW": 848.0}, {"member": "Ni(iPr-amd)2", "note": "No temperature can be given in RPBE. With shared crowding, 773 K. Any metal from the precursor by itself grows at this compound face's rates, though it would soon cover the face, so such growth may be false. As the precursor lands, a ligand already lets go of much of its hold on the metal, so its binding includes that, and its first barriers aren't those of the whole molecule. Whether a search finds such a form is partly chance, and can make similar precursors' binding differ by over 2 eV. The precursor's carbon has no sink in the model's main runs, so any that stays shuts the face, and limits the growth by assumption. A lack of deposition by the precursor alone, or a window's upper end, is therefore no sign that it's stable. Only bare C atoms and chains become graphite, so any other fragments can jam the face, and delay that by over 100 K.", "r²SCAN+rVV10": 673.0}, {"member": "Ni(iPr-dad)2", "note": "No temperature can be given in RPBE. With shared crowding, 723 K. Any metal from the precursor by itself grows at this compound face's rates, though it would soon cover the face, so such growth may be false. The precursor's carbon has no sink in the model's main runs, so any that stays shuts the face, and limits the growth by assumption. A lack of deposition by the precursor alone, or a window's upper end, is therefore no sign that it's stable. In the other limit, if its carbon can also become graphite with no barrier, which may be too easy, the precursor alone first goes on depositing at 400 °C in rev-vdW-DF2. Only bare C atoms and chains become graphite, so any other fragments can jam the face, and delay that by over 100 K.", "rev-vdW-DF2": 673.0, "r²SCAN+rVV10": 698.0, "optB88-vdW": 673.0}, {"member": "Ni(tmeda)Cl2", "note": "With shared crowding, 898 K. Any metal from the precursor by itself grows at this compound face's rates, though it would soon cover the face, so such growth may be false. The precursor's carbon has no sink in the model's main runs, so any that stays shuts the face, and limits the growth by assumption. A lack of deposition by the precursor alone, or a window's upper end, is therefore no sign that it's stable. In the other limit, if its carbon can also become graphite with no barrier, which may be too easy, the precursor alone first goes on depositing at 575 °C in rev-vdW-DF2. Only bare C atoms and chains become graphite, so any other fragments can jam the face, and delay that by over 100 K. Each functional takes free Ni(tmeda)Cl2 at its own lowest spin, with 0 unpaired electrons in rev-vdW-DF2, but 2 in r²SCAN+rVV10 and 2 in RPBE. On the face they all began from rev-vdW-DF2's spin, so one that favours another may bind it too weakly, by up to several tenths of an eV. Near or below the simulated amounts of Ni* and Cl*, DFT's layers rebuild the face or react, so their saturation is unsure, and a real face may go on reacting.", "rev-vdW-DF2": 848.0, "r²SCAN+rVV10": 848.0, "optB88-vdW": 848.0, "RPBE": 723.0}, {"member": "NiCl2", "note": "For this halide the functionals may err downhill. rev-vdW-DF2's enthalpy of NiCl2(g) → Ni(s) + Cl2(g) at 25 °C is 0.29 eV, 63% under CCSD(T)'s 0.78 (which uses the metal's measured sublimation), and optB88-vdW's is near it. So their growth, above all by the precursor alone, may be false or begin too cold. Any metal from the precursor by itself grows at this compound face's rates, though it would soon cover the face, so such growth may be false. In rev-vdW-DF2 NiCl2's dose is over 10,000 times its vapour pressure at 50 to 275 °C, so it would probably just condense there. The model doesn't let it, so any growth there may be false. Near or below the simulated amounts of Ni* and Cl*, DFT's layers rebuild the face or react, so their saturation is unsure, and a real face may go on reacting.", "r²SCAN+rVV10": 923.0, "RPBE": 898.0}, {"member": "NiCp(NO)", "note": "No temperature can be given in r²SCAN+rVV10, optB88-vdW and RPBE. Any metal from the precursor by itself grows at this compound face's rates, though it would soon cover the face, so such growth may be false. The precursor's carbon has no sink in the model's main runs, so any that stays shuts the face, and limits the growth by assumption. A lack of deposition by the precursor alone, or a window's upper end, is therefore no sign that it's stable. In the other limit, if its carbon can also become graphite with no barrier, which may be too easy, the precursor alone still stops up to 650 °C in rev-vdW-DF2. Other residues, or fragments that don't reach bare C, can still shut the face, so that is no sign of stability either. Near or below the simulated amounts of N* and O*, DFT's layers rebuild the face or react, so their saturation is unsure, and a real face may go on reacting.", "rev-vdW-DF2": 923.0}, {"member": "NiCp2", "note": "No temperature can be given in r²SCAN+rVV10 and RPBE. Any metal from the precursor by itself grows at this compound face's rates, though it would soon cover the face, so such growth may be false. The precursor's carbon has no sink in the model's main runs, so any that stays shuts the face, and limits the growth by assumption. A lack of deposition by the precursor alone, or a window's upper end, is therefore no sign that it's stable. In the other limit, if its carbon can also become graphite with no barrier, which may be too easy, the precursor alone first goes on depositing at 625 °C in rev-vdW-DF2. Only bare C atoms and chains become graphite, so any other fragments can jam the face, and delay that by over 100 K.", "rev-vdW-DF2": 923.0, "optB88-vdW": 898.0}]}, {"quantity": "the lowest temperature at which one dose of the precursor by itself leaves a C atom a nm² in broken ligands, in K", "methods_and_checks": ["Our own mean-field simulations of thermal ALD on one face of the film, every 25 °C from 50 to 650 °C, with rate constants from plane-wave DFT: rev-vdW-DF2's structures and vibrations, and each functional's single points. Doses are 10 Pa of the precursor for 2 s and 100 Pa of each co-reactant for 10 s. optB88-vdW is close kin to rev-vdW-DF2, and RPBE has no dispersion, which can give a molecule a false barrier to landing. The model has only the film's own surface and buries free carbon only where a quantity says so, so it can miss the decomposition that ends a real window. It assumes that by-products never return, so that an uphill cycle can run, that a dose of Si or B limits itself, and that just one layer of a compound film can react in a cycle, and mixes freely. It also assumes that H and a co-reactant's own species don't crowd the precursor's, though in DFT's layers they do. Many windows rest on that, so a note gives rev-vdW-DF2's value with shared crowding where it differs. Each cycle has its own list of steps, whose choice can change a carbon-bearing precursor's growth hundreds of times, and decide whether there is any. A full layer can jam, since a step's products need their whole size in it, which can give a false lack of growth. Growth counts as the film's where it's near its composition, the precursor doesn't go on depositing with its residues, and no one foreign solid stays favoured, with over one atom a nm² of its foreign elements on the face, through all the doses (in unlimited growth, the precursor's) of the last cycle, or of most of the last ones where they swing. One usually is after some dose, so a real film may be impure. Growth doesn't count as self-limited where a longer dose of the precursor, or of a co-reactant with Al or Zn, was found to raise the deposit steeply, to several layers. All four functionals put every checked deposition from a halide, a carbonyl or RuO4 too far uphill, by about half of its enthalpy's mean size, so a lack of growth, or etching, may be false even where they agree. This model missed our pass mark against published processes (70% of each outcome right, and temperatures within 50 K, better than guessing their median and 75% in order). So did an earlier version, whose cases guided its changes. It ran at its own doses, on flat faces, and is fitted to no case, but wasn't built blind to any. Growth counted, self-limited or not, at any temperature that the paper tried, unless one foreign solid stayed favoured. The figures are rev-vdW-DF2's. Its new cases are too few for a pass. Of 6 processes that grew the metal, it grew it in 3, but all of those are just old cases with one more dose. In 6 that grew an oxide or a nitride, it grew no metal, but nothing else either. For 7 precursors, its temperatures of decomposition were a mean 219 K from the published ones (42% of the absolute temperature; +162 K with its sign), or 120 K (23%; +40 K) if their carbon can become graphite, against 85 K for guessing their median. Many of the published ones are only upper bounds, and one is disputed. On the old cases, which are no test of the changes, it grew the metal in 19 of the 24 that did (RPBE in 4, and rev-vdW-DF2 in 2 if every adsorbate crowds every other), and wrongly in 3 of the 11 that didn't. It was off by 78 K (16%; +58 K) in 18 lowest reported temperatures of growth, against 47 K for guessing, and by 267 K (50%; +255 K) in 8 of decomposition, or 126 K (24%; +37 K) with graphite, against 86 K. Temperatures outside 50 to 650 °C count as those ends, and without graphite 9 of the 15 precursors didn't decompose below 650 °C. Most of the processes that grew the metal burn the ligands of Ru, Rh or Ir, and none confirms the model's growth from a chloride, or of a silicide or an aluminide. The model also missed our pass mark on published processes for Co, Cu, Ni, Pt, W and four nitrides, with no silicide or aluminide among them. They were listed beforehand, but the model was then changed after runs on closely related cycles, and a few weren't calculated. In rev-vdW-DF2 it grew the metal in 13 of 15 that did (7 if every adsorbate crowds every other, and 4 in RPBE), though two of those were only a Cu precursor's own decomposition. The count stayed at 13 until more of nitrogen's steps were added, which made it 14, but that came after these results had been seen, so the gain is no test. It grew the metal in just 2 of 12 more that had been set aside as poorer tests. It grew a conducting nitride in 2 of 10 that did, and only from 450 °C. Of 28 that gave an oxide, another nitride or nothing, it wrongly grew the conductor in 11 (4 with that crowding), and nothing in 14. With O₂ or O₃ as the only co-reactant, all 12 processes of Co, Cu, Ni and W really gave oxides, but it gave the metal in 7. It was off by a mean 122 K (23% of the absolute temperature; +89 K with its sign) in 11 lowest reported temperatures of growth, most of all on the nitrides, against 79 K for guessing their median. In 11 temperatures of decomposition, many only bounds and none on Cu or Ni, it was off by 264 K (51%; +264 K), or 135 K (26%; +84 K) with graphite, against 66 K. Those figures count as 650 °C the 2 that didn't grow below that, and the 7 that didn't decompose (1 with graphite)."], "members": [{"member": "Ni(CH2CHCH2)2", "note": "Perhaps lower in rev-vdW-DF2, r²SCAN+rVV10, optB88-vdW and RPBE. Any metal from the precursor by itself grows at this compound face's rates, though it would soon cover the face, so such growth may be false. The precursor's carbon has no sink in the model's main runs, so any that stays shuts the face, and limits the growth by assumption. A lack of deposition by the precursor alone, or a window's upper end, is therefore no sign that it's stable. Only bare C atoms and chains become graphite, so any other fragments can jam the face, and delay that by over 100 K. Near or below the simulated amounts of Ni* and CH2CHCH2*, DFT's layers rebuild the face or react, so their saturation is unsure, and a real face may go on reacting.", "rev-vdW-DF2": 323.0, "r²SCAN+rVV10": 323.0, "optB88-vdW": 323.0, "RPBE": 323.0}, {"member": "Ni(CH2CHCH2)Cp", "note": "Perhaps lower in rev-vdW-DF2, r²SCAN+rVV10, optB88-vdW and RPBE. Any metal from the precursor by itself grows at this compound face's rates, though it would soon cover the face, so such growth may be false. The precursor's carbon has no sink in the model's main runs, so any that stays shuts the face, and limits the growth by assumption. A lack of deposition by the precursor alone, or a window's upper end, is therefore no sign that it's stable. In the other limit, if its carbon can also become graphite with no barrier, which may be too easy, the precursor alone first goes on depositing at 550 °C in rev-vdW-DF2. Only bare C atoms and chains become graphite, so any other fragments can jam the face, and delay that by over 100 K.", "rev-vdW-DF2": 323.0, "r²SCAN+rVV10": 323.0, "optB88-vdW": 323.0, "RPBE": 323.0}, {"member": "Ni(CO)4", "note": "None up to 923 K in rev-vdW-DF2, r²SCAN+rVV10, optB88-vdW and RPBE. Any metal from the precursor by itself grows at this compound face's rates, though it would soon cover the face, so such growth may be false. That run has only the shared steps, and may crowd the precursor's own O, N or Si differently, so either result may be false. The precursor's carbon has no sink in the model's main runs, so any that stays shuts the face, and limits the growth by assumption. A lack of deposition by the precursor alone, or a window's upper end, is therefore no sign that it's stable. In the other limit, if its carbon can also become graphite with no barrier, which may be too easy, the precursor alone first goes on depositing at 275 °C in rev-vdW-DF2. Only bare C atoms and chains become graphite, so any other fragments can jam the face, and delay that by over 100 K."}, {"member": "Ni(EtCp)2", "note": "None up to 923 K in RPBE. Perhaps lower in rev-vdW-DF2, r²SCAN+rVV10 and optB88-vdW. Any metal from the precursor by itself grows at this compound face's rates, though it would soon cover the face, so such growth may be false. The precursor's carbon has no sink in the model's main runs, so any that stays shuts the face, and limits the growth by assumption. A lack of deposition by the precursor alone, or a window's upper end, is therefore no sign that it's stable. Only bare C atoms and chains become graphite, so any other fragments can jam the face, and delay that by over 100 K. Near or below the simulated amounts of Ni*, DFT's layers rebuild the face or react, so their saturation is unsure, and a real face may go on reacting.", "rev-vdW-DF2": 323.0, "r²SCAN+rVV10": 323.0, "optB88-vdW": 323.0}, {"member": "Ni(Me-amd)2", "note": "Perhaps lower in rev-vdW-DF2, r²SCAN+rVV10, optB88-vdW and RPBE. With shared crowding, 398 K. Any metal from the precursor by itself grows at this compound face's rates, though it would soon cover the face, so such growth may be false. As the precursor lands, a ligand already lets go of much of its hold on the metal, so its binding includes that, and its first barriers aren't those of the whole molecule. Whether a search finds such a form is partly chance, and can make similar precursors' binding differ by over 2 eV. The precursor's carbon has no sink in the model's main runs, so any that stays shuts the face, and limits the growth by assumption. A lack of deposition by the precursor alone, or a window's upper end, is therefore no sign that it's stable. In the other limit, if its carbon can also become graphite with no barrier, which may be too easy, the precursor alone first goes on depositing at 325 °C in rev-vdW-DF2. Only bare C atoms and chains become graphite, so any other fragments can jam the face, and delay that by over 100 K. Near or below the simulated amounts of Ni*, DFT's layers rebuild the face or react, so their saturation is unsure, and a real face may go on reacting.", "rev-vdW-DF2": 323.0, "r²SCAN+rVV10": 323.0, "optB88-vdW": 323.0, "RPBE": 323.0}, {"member": "Ni(acac)2", "note": "None up to 923 K in RPBE. Perhaps lower in rev-vdW-DF2, r²SCAN+rVV10 and optB88-vdW. The precursor's carbon has no sink in the model's main runs, so any that stays shuts the face, and limits the growth by assumption. A lack of deposition by the precursor alone, or a window's upper end, is therefore no sign that it's stable. In the other limit, if its carbon can also become graphite with no barrier, which may be too easy, the precursor alone still stops up to 650 °C in rev-vdW-DF2. Other residues, or fragments that don't reach bare C, can still shut the face, so that is no sign of stability either. Near or below the simulated amounts of O*, DFT's layers rebuild the face or react, so their saturation is unsure, and a real face may go on reacting.", "rev-vdW-DF2": 323.0, "r²SCAN+rVV10": 323.0, "optB88-vdW": 323.0}, {"member": "Ni(dmap)2", "note": "None up to 923 K in RPBE. Perhaps lower in rev-vdW-DF2, r²SCAN+rVV10 and optB88-vdW. Any metal from the precursor by itself grows at this compound face's rates, though it would soon cover the face, so such growth may be false. The precursor's carbon has no sink in the model's main runs, so any that stays shuts the face, and limits the growth by assumption. A lack of deposition by the precursor alone, or a window's upper end, is therefore no sign that it's stable. In the other limit, if its carbon can also become graphite with no barrier, which may be too easy, the precursor alone still stops up to 650 °C in rev-vdW-DF2. Other residues, or fragments that don't reach bare C, can still shut the face, so that is no sign of stability either. Near or below the simulated amounts of O*, DFT's layers rebuild the face or react, so their saturation is unsure, and a real face may go on reacting.", "rev-vdW-DF2": 323.0, "r²SCAN+rVV10": 323.0, "optB88-vdW": 323.0}, {"member": "Ni(iPr-amd)2", "note": "None up to 923 K in RPBE. Any metal from the precursor by itself grows at this compound face's rates, though it would soon cover the face, so such growth may be false. As the precursor lands, a ligand already lets go of much of its hold on the metal, so its binding includes that, and its first barriers aren't those of the whole molecule. Whether a search finds such a form is partly chance, and can make similar precursors' binding differ by over 2 eV. The precursor's carbon has no sink in the model's main runs, so any that stays shuts the face, and limits the growth by assumption. A lack of deposition by the precursor alone, or a window's upper end, is therefore no sign that it's stable. Only bare C atoms and chains become graphite, so any other fragments can jam the face, and delay that by over 100 K."}, {"member": "Ni(iPr-dad)2", "note": "None up to 923 K in RPBE. Any metal from the precursor by itself grows at this compound face's rates, though it would soon cover the face, so such growth may be false. The precursor's carbon has no sink in the model's main runs, so any that stays shuts the face, and limits the growth by assumption. A lack of deposition by the precursor alone, or a window's upper end, is therefore no sign that it's stable. In the other limit, if its carbon can also become graphite with no barrier, which may be too easy, the precursor alone first goes on depositing at 400 °C in rev-vdW-DF2. Only bare C atoms and chains become graphite, so any other fragments can jam the face, and delay that by over 100 K.", "rev-vdW-DF2": 373.0, "r²SCAN+rVV10": 373.0, "optB88-vdW": 398.0}, {"member": "Ni(tmeda)Cl2", "note": "None up to 923 K in rev-vdW-DF2, r²SCAN+rVV10 and optB88-vdW. Any metal from the precursor by itself grows at this compound face's rates, though it would soon cover the face, so such growth may be false. The precursor's carbon has no sink in the model's main runs, so any that stays shuts the face, and limits the growth by assumption. A lack of deposition by the precursor alone, or a window's upper end, is therefore no sign that it's stable. In the other limit, if its carbon can also become graphite with no barrier, which may be too easy, the precursor alone first goes on depositing at 575 °C in rev-vdW-DF2. Only bare C atoms and chains become graphite, so any other fragments can jam the face, and delay that by over 100 K. Each functional takes free Ni(tmeda)Cl2 at its own lowest spin, with 0 unpaired electrons in rev-vdW-DF2, but 2 in r²SCAN+rVV10 and 2 in RPBE. On the face they all began from rev-vdW-DF2's spin, so one that favours another may bind it too weakly, by up to several tenths of an eV. Near or below the simulated amounts of Ni* and Cl*, DFT's layers rebuild the face or react, so their saturation is unsure, and a real face may go on reacting.", "RPBE": 923.0}, {"member": "NiCp(NO)", "note": "Perhaps lower in rev-vdW-DF2, r²SCAN+rVV10 and optB88-vdW. With shared crowding, 498 K. Any metal from the precursor by itself grows at this compound face's rates, though it would soon cover the face, so such growth may be false. The precursor's carbon has no sink in the model's main runs, so any that stays shuts the face, and limits the growth by assumption. A lack of deposition by the precursor alone, or a window's upper end, is therefore no sign that it's stable. In the other limit, if its carbon can also become graphite with no barrier, which may be too easy, the precursor alone still stops up to 650 °C in rev-vdW-DF2. Other residues, or fragments that don't reach bare C, can still shut the face, so that is no sign of stability either. Near or below the simulated amounts of N* and O*, DFT's layers rebuild the face or react, so their saturation is unsure, and a real face may go on reacting.", "rev-vdW-DF2": 323.0, "r²SCAN+rVV10": 323.0, "optB88-vdW": 323.0}, {"member": "NiCp2", "note": "None up to 923 K in RPBE. Perhaps lower in rev-vdW-DF2 and optB88-vdW. Any metal from the precursor by itself grows at this compound face's rates, though it would soon cover the face, so such growth may be false. The precursor's carbon has no sink in the model's main runs, so any that stays shuts the face, and limits the growth by assumption. A lack of deposition by the precursor alone, or a window's upper end, is therefore no sign that it's stable. In the other limit, if its carbon can also become graphite with no barrier, which may be too easy, the precursor alone first goes on depositing at 625 °C in rev-vdW-DF2. Only bare C atoms and chains become graphite, so any other fragments can jam the face, and delay that by over 100 K.", "rev-vdW-DF2": 323.0, "r²SCAN+rVV10": 348.0, "optB88-vdW": 323.0}]}, {"quantity": "the lowest temperature at which the precursor by itself goes on depositing if its carbon can also become graphite with no barrier, in K", "methods_and_checks": ["Our own mean-field simulations of thermal ALD on one face of the film, every 25 °C from 50 to 650 °C, with rate constants from plane-wave DFT: rev-vdW-DF2's structures and vibrations, and each functional's single points. Doses are 10 Pa of the precursor for 2 s and 100 Pa of each co-reactant for 10 s. optB88-vdW is close kin to rev-vdW-DF2, and RPBE has no dispersion, which can give a molecule a false barrier to landing. The model has only the film's own surface and buries free carbon only where a quantity says so, so it can miss the decomposition that ends a real window. It assumes that by-products never return, so that an uphill cycle can run, that a dose of Si or B limits itself, and that just one layer of a compound film can react in a cycle, and mixes freely. It also assumes that H and a co-reactant's own species don't crowd the precursor's, though in DFT's layers they do. Many windows rest on that, so a note gives rev-vdW-DF2's value with shared crowding where it differs. Each cycle has its own list of steps, whose choice can change a carbon-bearing precursor's growth hundreds of times, and decide whether there is any. A full layer can jam, since a step's products need their whole size in it, which can give a false lack of growth. Growth counts as the film's where it's near its composition, the precursor doesn't go on depositing with its residues, and no one foreign solid stays favoured, with over one atom a nm² of its foreign elements on the face, through all the doses (in unlimited growth, the precursor's) of the last cycle, or of most of the last ones where they swing. One usually is after some dose, so a real film may be impure. Growth doesn't count as self-limited where a longer dose of the precursor, or of a co-reactant with Al or Zn, was found to raise the deposit steeply, to several layers. All four functionals put every checked deposition from a halide, a carbonyl or RuO4 too far uphill, by about half of its enthalpy's mean size, so a lack of growth, or etching, may be false even where they agree. This model missed our pass mark against published processes (70% of each outcome right, and temperatures within 50 K, better than guessing their median and 75% in order). So did an earlier version, whose cases guided its changes. It ran at its own doses, on flat faces, and is fitted to no case, but wasn't built blind to any. Growth counted, self-limited or not, at any temperature that the paper tried, unless one foreign solid stayed favoured. The figures are rev-vdW-DF2's. Its new cases are too few for a pass. Of 6 processes that grew the metal, it grew it in 3, but all of those are just old cases with one more dose. In 6 that grew an oxide or a nitride, it grew no metal, but nothing else either. For 7 precursors, its temperatures of decomposition were a mean 219 K from the published ones (42% of the absolute temperature; +162 K with its sign), or 120 K (23%; +40 K) if their carbon can become graphite, against 85 K for guessing their median. Many of the published ones are only upper bounds, and one is disputed. On the old cases, which are no test of the changes, it grew the metal in 19 of the 24 that did (RPBE in 4, and rev-vdW-DF2 in 2 if every adsorbate crowds every other), and wrongly in 3 of the 11 that didn't. It was off by 78 K (16%; +58 K) in 18 lowest reported temperatures of growth, against 47 K for guessing, and by 267 K (50%; +255 K) in 8 of decomposition, or 126 K (24%; +37 K) with graphite, against 86 K. Temperatures outside 50 to 650 °C count as those ends, and without graphite 9 of the 15 precursors didn't decompose below 650 °C. Most of the processes that grew the metal burn the ligands of Ru, Rh or Ir, and none confirms the model's growth from a chloride, or of a silicide or an aluminide. The model also missed our pass mark on published processes for Co, Cu, Ni, Pt, W and four nitrides, with no silicide or aluminide among them. They were listed beforehand, but the model was then changed after runs on closely related cycles, and a few weren't calculated. In rev-vdW-DF2 it grew the metal in 13 of 15 that did (7 if every adsorbate crowds every other, and 4 in RPBE), though two of those were only a Cu precursor's own decomposition. The count stayed at 13 until more of nitrogen's steps were added, which made it 14, but that came after these results had been seen, so the gain is no test. It grew the metal in just 2 of 12 more that had been set aside as poorer tests. It grew a conducting nitride in 2 of 10 that did, and only from 450 °C. Of 28 that gave an oxide, another nitride or nothing, it wrongly grew the conductor in 11 (4 with that crowding), and nothing in 14. With O₂ or O₃ as the only co-reactant, all 12 processes of Co, Cu, Ni and W really gave oxides, but it gave the metal in 7. It was off by a mean 122 K (23% of the absolute temperature; +89 K with its sign) in 11 lowest reported temperatures of growth, most of all on the nitrides, against 79 K for guessing their median. In 11 temperatures of decomposition, many only bounds and none on Cu or Ni, it was off by 264 K (51%; +264 K), or 135 K (26%; +84 K) with graphite, against 66 K. Those figures count as 650 °C the 2 that didn't grow below that, and the 7 that didn't decompose (1 with graphite)."], "members": [{"member": "Ni(CH2CHCH2)2", "note": "Any metal from the precursor by itself grows at this compound face's rates, though it would soon cover the face, so such growth may be false. The precursor's carbon has no sink in the model's main runs, so any that stays shuts the face, and limits the growth by assumption. A lack of deposition by the precursor alone, or a window's upper end, is therefore no sign that it's stable. Only bare C atoms and chains become graphite, so any other fragments can jam the face, and delay that by over 100 K. Near or below the simulated amounts of Ni* and CH2CHCH2*, DFT's layers rebuild the face or react, so their saturation is unsure, and a real face may go on reacting.", "rev-vdW-DF2": 523.0, "r²SCAN+rVV10": 523.0, "optB88-vdW": 523.0, "RPBE": 498.0}, {"member": "Ni(CH2CHCH2)Cp", "note": "No temperature can be given in RPBE. Any metal from the precursor by itself grows at this compound face's rates, though it would soon cover the face, so such growth may be false. The precursor's carbon has no sink in the model's main runs, so any that stays shuts the face, and limits the growth by assumption. A lack of deposition by the precursor alone, or a window's upper end, is therefore no sign that it's stable. In the other limit, if its carbon can also become graphite with no barrier, which may be too easy, the precursor alone first goes on depositing at 550 °C in rev-vdW-DF2. Only bare C atoms and chains become graphite, so any other fragments can jam the face, and delay that by over 100 K.", "rev-vdW-DF2": 823.0, "r²SCAN+rVV10": 873.0, "optB88-vdW": 848.0}, {"member": "Ni(CO)4", "note": "No temperature can be given in RPBE. With shared crowding, none. Any metal from the precursor by itself grows at this compound face's rates, though it would soon cover the face, so such growth may be false. That run has only the shared steps, and may crowd the precursor's own O, N or Si differently, so either result may be false. The precursor's carbon has no sink in the model's main runs, so any that stays shuts the face, and limits the growth by assumption. A lack of deposition by the precursor alone, or a window's upper end, is therefore no sign that it's stable. In the other limit, if its carbon can also become graphite with no barrier, which may be too easy, the precursor alone first goes on depositing at 275 °C in rev-vdW-DF2. Only bare C atoms and chains become graphite, so any other fragments can jam the face, and delay that by over 100 K.", "optB88-vdW": 498.0}, {"member": "Ni(EtCp)2", "note": "No temperature can be given in RPBE. With shared crowding, none. Any metal from the precursor by itself grows at this compound face's rates, though it would soon cover the face, so such growth may be false. The precursor's carbon has no sink in the model's main runs, so any that stays shuts the face, and limits the growth by assumption. A lack of deposition by the precursor alone, or a window's upper end, is therefore no sign that it's stable. Only bare C atoms and chains become graphite, so any other fragments can jam the face, and delay that by over 100 K. Near or below the simulated amounts of Ni*, DFT's layers rebuild the face or react, so their saturation is unsure, and a real face may go on reacting.", "rev-vdW-DF2": 423.0, "optB88-vdW": 398.0}, {"member": "Ni(Me-amd)2", "note": "With shared crowding, 748 K. Any metal from the precursor by itself grows at this compound face's rates, though it would soon cover the face, so such growth may be false. As the precursor lands, a ligand already lets go of much of its hold on the metal, so its binding includes that, and its first barriers aren't those of the whole molecule. Whether a search finds such a form is partly chance, and can make similar precursors' binding differ by over 2 eV. The precursor's carbon has no sink in the model's main runs, so any that stays shuts the face, and limits the growth by assumption. A lack of deposition by the precursor alone, or a window's upper end, is therefore no sign that it's stable. In the other limit, if its carbon can also become graphite with no barrier, which may be too easy, the precursor alone first goes on depositing at 325 °C in rev-vdW-DF2. Only bare C atoms and chains become graphite, so any other fragments can jam the face, and delay that by over 100 K. Near or below the simulated amounts of Ni*, DFT's layers rebuild the face or react, so their saturation is unsure, and a real face may go on reacting.", "RPBE": 673.0}, {"member": "Ni(acac)2", "note": "No temperature can be given in rev-vdW-DF2, r²SCAN+rVV10, optB88-vdW and RPBE. The precursor's carbon has no sink in the model's main runs, so any that stays shuts the face, and limits the growth by assumption. A lack of deposition by the precursor alone, or a window's upper end, is therefore no sign that it's stable. In the other limit, if its carbon can also become graphite with no barrier, which may be too easy, the precursor alone still stops up to 650 °C in rev-vdW-DF2. Other residues, or fragments that don't reach bare C, can still shut the face, so that is no sign of stability either. Near or below the simulated amounts of O*, DFT's layers rebuild the face or react, so their saturation is unsure, and a real face may go on reacting."}, {"member": "Ni(dmap)2", "note": "No temperature can be given in rev-vdW-DF2, r²SCAN+rVV10, optB88-vdW and RPBE. Any metal from the precursor by itself grows at this compound face's rates, though it would soon cover the face, so such growth may be false. The precursor's carbon has no sink in the model's main runs, so any that stays shuts the face, and limits the growth by assumption. A lack of deposition by the precursor alone, or a window's upper end, is therefore no sign that it's stable. In the other limit, if its carbon can also become graphite with no barrier, which may be too easy, the precursor alone still stops up to 650 °C in rev-vdW-DF2. Other residues, or fragments that don't reach bare C, can still shut the face, so that is no sign of stability either. Near or below the simulated amounts of O*, DFT's layers rebuild the face or react, so their saturation is unsure, and a real face may go on reacting."}, {"member": "Ni(iPr-amd)2", "note": "No temperature can be given in RPBE. With shared crowding, none. Any metal from the precursor by itself grows at this compound face's rates, though it would soon cover the face, so such growth may be false. As the precursor lands, a ligand already lets go of much of its hold on the metal, so its binding includes that, and its first barriers aren't those of the whole molecule. Whether a search finds such a form is partly chance, and can make similar precursors' binding differ by over 2 eV. The precursor's carbon has no sink in the model's main runs, so any that stays shuts the face, and limits the growth by assumption. A lack of deposition by the precursor alone, or a window's upper end, is therefore no sign that it's stable. Only bare C atoms and chains become graphite, so any other fragments can jam the face, and delay that by over 100 K.", "r²SCAN+rVV10": 673.0}, {"member": "Ni(iPr-dad)2", "note": "No temperature can be given in RPBE. With shared crowding, none. Any metal from the precursor by itself grows at this compound face's rates, though it would soon cover the face, so such growth may be false. The precursor's carbon has no sink in the model's main runs, so any that stays shuts the face, and limits the growth by assumption. A lack of deposition by the precursor alone, or a window's upper end, is therefore no sign that it's stable. In the other limit, if its carbon can also become graphite with no barrier, which may be too easy, the precursor alone first goes on depositing at 400 °C in rev-vdW-DF2. Only bare C atoms and chains become graphite, so any other fragments can jam the face, and delay that by over 100 K.", "rev-vdW-DF2": 673.0, "r²SCAN+rVV10": 698.0}, {"member": "Ni(tmeda)Cl2", "note": "With shared crowding, 898 K. Any metal from the precursor by itself grows at this compound face's rates, though it would soon cover the face, so such growth may be false. The precursor's carbon has no sink in the model's main runs, so any that stays shuts the face, and limits the growth by assumption. A lack of deposition by the precursor alone, or a window's upper end, is therefore no sign that it's stable. In the other limit, if its carbon can also become graphite with no barrier, which may be too easy, the precursor alone first goes on depositing at 575 °C in rev-vdW-DF2. Only bare C atoms and chains become graphite, so any other fragments can jam the face, and delay that by over 100 K. Each functional takes free Ni(tmeda)Cl2 at its own lowest spin, with 0 unpaired electrons in rev-vdW-DF2, but 2 in r²SCAN+rVV10 and 2 in RPBE. On the face they all began from rev-vdW-DF2's spin, so one that favours another may bind it too weakly, by up to several tenths of an eV. Near or below the simulated amounts of Ni* and Cl*, DFT's layers rebuild the face or react, so their saturation is unsure, and a real face may go on reacting.", "rev-vdW-DF2": 848.0, "r²SCAN+rVV10": 848.0, "optB88-vdW": 848.0, "RPBE": 723.0}, {"member": "NiCp(NO)", "note": "No temperature can be given in rev-vdW-DF2, optB88-vdW and RPBE. With shared crowding, 898 K. Any metal from the precursor by itself grows at this compound face's rates, though it would soon cover the face, so such growth may be false. The precursor's carbon has no sink in the model's main runs, so any that stays shuts the face, and limits the growth by assumption. A lack of deposition by the precursor alone, or a window's upper end, is therefore no sign that it's stable. In the other limit, if its carbon can also become graphite with no barrier, which may be too easy, the precursor alone still stops up to 650 °C in rev-vdW-DF2. Other residues, or fragments that don't reach bare C, can still shut the face, so that is no sign of stability either. Near or below the simulated amounts of N* and O*, DFT's layers rebuild the face or react, so their saturation is unsure, and a real face may go on reacting.", "r²SCAN+rVV10": 923.0}, {"member": "NiCp2", "note": "No temperature can be given in r²SCAN+rVV10 and RPBE. With shared crowding, none. Any metal from the precursor by itself grows at this compound face's rates, though it would soon cover the face, so such growth may be false. The precursor's carbon has no sink in the model's main runs, so any that stays shuts the face, and limits the growth by assumption. A lack of deposition by the precursor alone, or a window's upper end, is therefore no sign that it's stable. In the other limit, if its carbon can also become graphite with no barrier, which may be too easy, the precursor alone first goes on depositing at 625 °C in rev-vdW-DF2. Only bare C atoms and chains become graphite, so any other fragments can jam the face, and delay that by over 100 K.", "rev-vdW-DF2": 898.0, "optB88-vdW": 898.0}]}, {"quantity": "the width of the film's window of self-limited growth up to 400 °C, in K (25 for each temperature in it)", "methods_and_checks": ["Our own mean-field simulations of thermal ALD on one face of the film, every 25 °C from 50 to 650 °C, with rate constants from plane-wave DFT: rev-vdW-DF2's structures and vibrations, and each functional's single points. Doses are 10 Pa of the precursor for 2 s and 100 Pa of each co-reactant for 10 s. optB88-vdW is close kin to rev-vdW-DF2, and RPBE has no dispersion, which can give a molecule a false barrier to landing. The model has only the film's own surface and buries free carbon only where a quantity says so, so it can miss the decomposition that ends a real window. It assumes that by-products never return, so that an uphill cycle can run, that a dose of Si or B limits itself, and that just one layer of a compound film can react in a cycle, and mixes freely. It also assumes that H and a co-reactant's own species don't crowd the precursor's, though in DFT's layers they do. Many windows rest on that, so a note gives rev-vdW-DF2's value with shared crowding where it differs. Each cycle has its own list of steps, whose choice can change a carbon-bearing precursor's growth hundreds of times, and decide whether there is any. A full layer can jam, since a step's products need their whole size in it, which can give a false lack of growth. Growth counts as the film's where it's near its composition, the precursor doesn't go on depositing with its residues, and no one foreign solid stays favoured, with over one atom a nm² of its foreign elements on the face, through all the doses (in unlimited growth, the precursor's) of the last cycle, or of most of the last ones where they swing. One usually is after some dose, so a real film may be impure. Growth doesn't count as self-limited where a longer dose of the precursor, or of a co-reactant with Al or Zn, was found to raise the deposit steeply, to several layers. All four functionals put every checked deposition from a halide, a carbonyl or RuO4 too far uphill, by about half of its enthalpy's mean size, so a lack of growth, or etching, may be false even where they agree. This model missed our pass mark against published processes (70% of each outcome right, and temperatures within 50 K, better than guessing their median and 75% in order). So did an earlier version, whose cases guided its changes. It ran at its own doses, on flat faces, and is fitted to no case, but wasn't built blind to any. Growth counted, self-limited or not, at any temperature that the paper tried, unless one foreign solid stayed favoured. The figures are rev-vdW-DF2's. Its new cases are too few for a pass. Of 6 processes that grew the metal, it grew it in 3, but all of those are just old cases with one more dose. In 6 that grew an oxide or a nitride, it grew no metal, but nothing else either. For 7 precursors, its temperatures of decomposition were a mean 219 K from the published ones (42% of the absolute temperature; +162 K with its sign), or 120 K (23%; +40 K) if their carbon can become graphite, against 85 K for guessing their median. Many of the published ones are only upper bounds, and one is disputed. On the old cases, which are no test of the changes, it grew the metal in 19 of the 24 that did (RPBE in 4, and rev-vdW-DF2 in 2 if every adsorbate crowds every other), and wrongly in 3 of the 11 that didn't. It was off by 78 K (16%; +58 K) in 18 lowest reported temperatures of growth, against 47 K for guessing, and by 267 K (50%; +255 K) in 8 of decomposition, or 126 K (24%; +37 K) with graphite, against 86 K. Temperatures outside 50 to 650 °C count as those ends, and without graphite 9 of the 15 precursors didn't decompose below 650 °C. Most of the processes that grew the metal burn the ligands of Ru, Rh or Ir, and none confirms the model's growth from a chloride, or of a silicide or an aluminide. The model also missed our pass mark on published processes for Co, Cu, Ni, Pt, W and four nitrides, with no silicide or aluminide among them. They were listed beforehand, but the model was then changed after runs on closely related cycles, and a few weren't calculated. In rev-vdW-DF2 it grew the metal in 13 of 15 that did (7 if every adsorbate crowds every other, and 4 in RPBE), though two of those were only a Cu precursor's own decomposition. The count stayed at 13 until more of nitrogen's steps were added, which made it 14, but that came after these results had been seen, so the gain is no test. It grew the metal in just 2 of 12 more that had been set aside as poorer tests. It grew a conducting nitride in 2 of 10 that did, and only from 450 °C. Of 28 that gave an oxide, another nitride or nothing, it wrongly grew the conductor in 11 (4 with that crowding), and nothing in 14. With O₂ or O₃ as the only co-reactant, all 12 processes of Co, Cu, Ni and W really gave oxides, but it gave the metal in 7. It was off by a mean 122 K (23% of the absolute temperature; +89 K with its sign) in 11 lowest reported temperatures of growth, most of all on the nitrides, against 79 K for guessing their median. In 11 temperatures of decomposition, many only bounds and none on Cu or Ni, it was off by 264 K (51%; +264 K), or 135 K (26%; +84 K) with graphite, against 66 K. Those figures count as 650 °C the 2 that didn't grow below that, and the 7 that didn't decompose (1 with graphite)."], "members": [{"member": "Ni(CH2CHCH2)2", "note": "Any metal from the precursor by itself grows at this compound face's rates, though it would soon cover the face, so such growth may be false. The precursor's carbon has no sink in the model's main runs, so any that stays shuts the face, and limits the growth by assumption. A lack of deposition by the precursor alone, or a window's upper end, is therefore no sign that it's stable. Only bare C atoms and chains become graphite, so any other fragments can jam the face, and delay that by over 100 K. A functional was run so long at one temperature at most, so growth may start late at others too. Such swings need the model's uniform layer, and may not be real. In rev-vdW-DF2 at 100 to 350 °C a dose converts or removes nearly all of the main solid in the one layer within reach, so with a deeper reach it might go on. Near or below the simulated amounts of Ni* and CH2CHCH2*, DFT's layers rebuild the face or react, so their saturation is unsure, and a real face may go on reacting.", "rev-vdW-DF2": 50.0, "optB88-vdW": 25.0, "RPBE": 0.0}, {"member": "Ni(CH2CHCH2)Cp", "note": "With shared crowding, 0 K. At 275 °C rev-vdW-DF2 favours solid C after Ni(CH2CHCH2)Cp, by 1.13 eV an atom. The model keeps such atoms on top, for another dose to remove, so a real film may be less pure, or that solid. Any metal from the precursor by itself grows at this compound face's rates, though it would soon cover the face, so such growth may be false. The precursor's carbon has no sink in the model's main runs, so any that stays shuts the face, and limits the growth by assumption. A lack of deposition by the precursor alone, or a window's upper end, is therefore no sign that it's stable. In the other limit, if its carbon can also become graphite with no barrier, which may be too easy, the precursor alone first goes on depositing at 550 °C in rev-vdW-DF2. Only bare C atoms and chains become graphite, so any other fragments can jam the face, and delay that by over 100 K. In rev-vdW-DF2 at 50 to 125 °C a dose converts or removes nearly all of the main solid in the one layer within reach, so with a deeper reach it might go on.", "rev-vdW-DF2": 300.0, "optB88-vdW": 250.0, "RPBE": 0.0}, {"member": "Ni(CO)4", "note": "With shared crowding, 0 K. Any metal from the precursor by itself grows at this compound face's rates, though it would soon cover the face, so such growth may be false. That run has only the shared steps, and may crowd the precursor's own O, N or Si differently, so either result may be false. The precursor's carbon has no sink in the model's main runs, so any that stays shuts the face, and limits the growth by assumption. A lack of deposition by the precursor alone, or a window's upper end, is therefore no sign that it's stable. In the other limit, if its carbon can also become graphite with no barrier, which may be too easy, the precursor alone first goes on depositing at 275 °C in rev-vdW-DF2. Only bare C atoms and chains become graphite, so any other fragments can jam the face, and delay that by over 100 K.", "rev-vdW-DF2": 25.0, "optB88-vdW": 25.0, "RPBE": 0.0}, {"member": "Ni(EtCp)2", "note": "Any metal from the precursor by itself grows at this compound face's rates, though it would soon cover the face, so such growth may be false. The precursor's carbon has no sink in the model's main runs, so any that stays shuts the face, and limits the growth by assumption. A lack of deposition by the precursor alone, or a window's upper end, is therefore no sign that it's stable. Only bare C atoms and chains become graphite, so any other fragments can jam the face, and delay that by over 100 K. Growth counts as self-limited at 500 to 525 °C in r²SCAN+rVV10, though it's unlimited at a lower temperature. Only thresholds tell the two apart, so it may still rise in step with the dose. A functional was run so long at one temperature at most, so growth may start late at others too. Near or below the simulated amounts of Ni*, DFT's layers rebuild the face or react, so their saturation is unsure, and a real face may go on reacting.", "rev-vdW-DF2": 75.0, "optB88-vdW": 25.0, "RPBE": 0.0}, {"member": "Ni(Me-amd)2", "note": "Any metal from the precursor by itself grows at this compound face's rates, though it would soon cover the face, so such growth may be false. As the precursor lands, a ligand already lets go of much of its hold on the metal, so its binding includes that, and its first barriers aren't those of the whole molecule. Whether a search finds such a form is partly chance, and can make similar precursors' binding differ by over 2 eV. The precursor's carbon has no sink in the model's main runs, so any that stays shuts the face, and limits the growth by assumption. A lack of deposition by the precursor alone, or a window's upper end, is therefore no sign that it's stable. In the other limit, if its carbon can also become graphite with no barrier, which may be too easy, the precursor alone first goes on depositing at 325 °C in rev-vdW-DF2. Only bare C atoms and chains become graphite, so any other fragments can jam the face, and delay that by over 100 K. In rev-vdW-DF2 at 275 to 400 °C a dose converts or removes nearly all of the main solid in the one layer within reach, so with a deeper reach it might go on. Near or below the simulated amounts of Ni*, DFT's layers rebuild the face or react, so their saturation is unsure, and a real face may go on reacting.", "rev-vdW-DF2": 25.0, "optB88-vdW": 0.0, "RPBE": 0.0}, {"member": "Ni(PF3)4", "rev-vdW-DF2": 0.0, "optB88-vdW": 0.0, "RPBE": 0.0}, {"member": "Ni(acac)2", "note": "The precursor's carbon has no sink in the model's main runs, so any that stays shuts the face, and limits the growth by assumption. A lack of deposition by the precursor alone, or a window's upper end, is therefore no sign that it's stable. In the other limit, if its carbon can also become graphite with no barrier, which may be too easy, the precursor alone still stops up to 650 °C in rev-vdW-DF2. Other residues, or fragments that don't reach bare C, can still shut the face, so that is no sign of stability either. Near or below the simulated amounts of O*, DFT's layers rebuild the face or react, so their saturation is unsure, and a real face may go on reacting.", "rev-vdW-DF2": 0.0, "optB88-vdW": 0.0, "RPBE": 0.0}, {"member": "Ni(dmap)2", "note": "Any metal from the precursor by itself grows at this compound face's rates, though it would soon cover the face, so such growth may be false. The precursor's carbon has no sink in the model's main runs, so any that stays shuts the face, and limits the growth by assumption. A lack of deposition by the precursor alone, or a window's upper end, is therefore no sign that it's stable. In the other limit, if its carbon can also become graphite with no barrier, which may be too easy, the precursor alone still stops up to 650 °C in rev-vdW-DF2. Other residues, or fragments that don't reach bare C, can still shut the face, so that is no sign of stability either. Near or below the simulated amounts of O*, DFT's layers rebuild the face or react, so their saturation is unsure, and a real face may go on reacting.", "rev-vdW-DF2": 0.0, "optB88-vdW": 0.0, "RPBE": 0.0}, {"member": "Ni(iPr-amd)2", "note": "Any metal from the precursor by itself grows at this compound face's rates, though it would soon cover the face, so such growth may be false. As the precursor lands, a ligand already lets go of much of its hold on the metal, so its binding includes that, and its first barriers aren't those of the whole molecule. Whether a search finds such a form is partly chance, and can make similar precursors' binding differ by over 2 eV. The precursor's carbon has no sink in the model's main runs, so any that stays shuts the face, and limits the growth by assumption. A lack of deposition by the precursor alone, or a window's upper end, is therefore no sign that it's stable. Only bare C atoms and chains become graphite, so any other fragments can jam the face, and delay that by over 100 K.", "rev-vdW-DF2": 0.0, "optB88-vdW": 0.0, "RPBE": 0.0}, {"member": "Ni(iPr-dad)2", "note": "Any metal from the precursor by itself grows at this compound face's rates, though it would soon cover the face, so such growth may be false. The precursor's carbon has no sink in the model's main runs, so any that stays shuts the face, and limits the growth by assumption. A lack of deposition by the precursor alone, or a window's upper end, is therefore no sign that it's stable. In the other limit, if its carbon can also become graphite with no barrier, which may be too easy, the precursor alone first goes on depositing at 400 °C in rev-vdW-DF2. Only bare C atoms and chains become graphite, so any other fragments can jam the face, and delay that by over 100 K.", "rev-vdW-DF2": 0.0, "optB88-vdW": 0.0, "RPBE": 0.0}, {"member": "Ni(tmeda)Cl2", "note": "With shared crowding, 0 K. Any metal from the precursor by itself grows at this compound face's rates, though it would soon cover the face, so such growth may be false. The precursor's carbon has no sink in the model's main runs, so any that stays shuts the face, and limits the growth by assumption. A lack of deposition by the precursor alone, or a window's upper end, is therefore no sign that it's stable. In the other limit, if its carbon can also become graphite with no barrier, which may be too easy, the precursor alone first goes on depositing at 575 °C in rev-vdW-DF2. Only bare C atoms and chains become graphite, so any other fragments can jam the face, and delay that by over 100 K. Each functional takes free Ni(tmeda)Cl2 at its own lowest spin, with 0 unpaired electrons in rev-vdW-DF2, but 2 in r²SCAN+rVV10 and 2 in RPBE. On the face they all began from rev-vdW-DF2's spin, so one that favours another may bind it too weakly, by up to several tenths of an eV. Near or below the simulated amounts of Ni* and Cl*, DFT's layers rebuild the face or react, so their saturation is unsure, and a real face may go on reacting.", "rev-vdW-DF2": 275.0, "optB88-vdW": 250.0, "RPBE": 0.0}, {"member": "NiCl2", "note": "With shared crowding, 0 K. For this halide the functionals may err downhill. rev-vdW-DF2's enthalpy of NiCl2(g) → Ni(s) + Cl2(g) at 25 °C is 0.29 eV, 63% under CCSD(T)'s 0.78 (which uses the metal's measured sublimation), and optB88-vdW's is near it. So their growth, above all by the precursor alone, may be false or begin too cold. Any metal from the precursor by itself grows at this compound face's rates, though it would soon cover the face, so such growth may be false. In rev-vdW-DF2 NiCl2's dose is over 10,000 times its vapour pressure at 50 to 275 °C, so it would probably just condense there. The model doesn't let it, so any growth there may be false. Near or below the simulated amounts of Ni* and Cl*, DFT's layers rebuild the face or react, so their saturation is unsure, and a real face may go on reacting.", "RPBE": 0.0}, {"member": "NiCp(NO)", "note": "Any metal from the precursor by itself grows at this compound face's rates, though it would soon cover the face, so such growth may be false. The precursor's carbon has no sink in the model's main runs, so any that stays shuts the face, and limits the growth by assumption. A lack of deposition by the precursor alone, or a window's upper end, is therefore no sign that it's stable. In the other limit, if its carbon can also become graphite with no barrier, which may be too easy, the precursor alone still stops up to 650 °C in rev-vdW-DF2. Other residues, or fragments that don't reach bare C, can still shut the face, so that is no sign of stability either. At 325 °C in optB88-vdW the cycles don't settle, but swing, and their mean is given. Such swings need the model's uniform layer, and may not be real. Near or below the simulated amounts of N* and O*, DFT's layers rebuild the face or react, so their saturation is unsure, and a real face may go on reacting.", "rev-vdW-DF2": 0.0, "optB88-vdW": 0.0, "RPBE": 0.0}, {"member": "NiCp2", "note": "With shared crowding, 25 K. Any metal from the precursor by itself grows at this compound face's rates, though it would soon cover the face, so such growth may be false. The precursor's carbon has no sink in the model's main runs, so any that stays shuts the face, and limits the growth by assumption. A lack of deposition by the precursor alone, or a window's upper end, is therefore no sign that it's stable. In the other limit, if its carbon can also become graphite with no barrier, which may be too easy, the precursor alone first goes on depositing at 625 °C in rev-vdW-DF2. Only bare C atoms and chains become graphite, so any other fragments can jam the face, and delay that by over 100 K. In rev-vdW-DF2 at 125 °C a dose converts or removes nearly all of the main solid in the one layer within reach, so with a deeper reach it might go on.", "rev-vdW-DF2": 275.0, "RPBE": 0.0}]}]}